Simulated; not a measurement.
{"property": "segregation of a dopant, solute or vacancy to a planar fault", "host": "AlN", "host_structure": "zinc-blende", "fault": "intrinsic stacking fault on (1 1 1)", "guest": "interstitial H, at a charge of +1", "series": ["Interstitials at the intrinsic stacking fault on (1 1 1) in zinc-blende AlN"], "definition": "A segregation energy is that of the cell with the guest at a site, less that with it at the reference, 10.9 Å from the fault's middle. A negative one means that the fault binds the guest. The cell has a uniform background of opposite charge, and no free carriers. The record is for this charge alone, which needn't be the stable one. The fault is polar: in r²SCAN an electron's potential energy steps by +0.499 eV across it, as the height rises towards the cation face. So a positive guest lies 0.499 eV higher anywhere below the fault, until free carriers screen the step. Its energies are shifted to count from the crystal on the other side, with the repeated cell's own field taken out. Every method takes r²SCAN's step, so they agree more than they otherwise would.", "method": "r²SCAN, with plane waves and PAW, in a fixed periodic cell of 264 sites, in which the faults lie 28 Å apart and the guest 10.7 Å from its images. The learned potential PET-MAD, which knows no charge, relaxed 37 starts, in the empty spheres and bonds near the fault and far from it. r²SCAN relaxed every atom from 25 starts, among them the potential's lowest forms, shaken and without symmetry. The plane waves faded out smoothly about a cutoff of 510 eV, with Gaussian smearing of 0.01 eV, and energies are taken to zero width. The k-mesh was 2×2×1, shifted off Γ. The DFT code's search for lower electronic states ran on each final structure, and included magnetic ones. HSE06 and PBEsol repeated the main sites as single points on r²SCAN's structures, at 480 and 480 eV. The structures were scaled by 1.002 for PBEsol, which brings the pure host to that functional's own volume. There is no spin–orbit coupling, and no vibration or temperature. Neighbours are listed out to 2.31 Å, or to 1.22 times the nearest one's distance if that is more.", "known_errors": "No segregation energy has been checked against a measurement. Wider or longer cells moved ten guests' energies by 0.003 eV (3%) on average, and at most by 0.019. A search with about three times the starts, and harder shakes, changed one of 32 cases drawn at random by over 0.01 eV: an interstitial H, by 0.08. None of those guests had a lone pair.", "segregation_energy_on_the_lowest_site_found_in_the_fault's_own_layers_eV": {"r2SCAN": 0.178, "HSE06": 0.186, "PBEsol": 0.183}, "agreement": "The methods agree on the sign. They span 0.008, or 4% of their mean size.", "lowest_site_near_the_fault": {"height_ang": 4.26, "segregation_energy_eV": {"r2SCAN": 0.001, "HSE06": 0.0, "PBEsol": 0.007}}, "sites": [{"height_ang": -0.6, "segregation_energy_eV": {"r2SCAN": 0.425}, "r2SCAN": {"neighbours_ang": "1 N at 1.035, 2 Al at 1.959, 1 Al at 2.078, 2 N at 2.199", "bader_charge_e": 0.36, "gap_on_a_mesh_that_misses_the_band_edges_eV": 4.17}}, {"height_ang": 0.77, "segregation_energy_eV": {"r2SCAN": 0.543}, "r2SCAN": {"neighbours_ang": "1 N at 1.027, 3 Al at 1.981, 1 Al at 2.112, 3 N at 2.260", "bader_charge_e": 0.34, "gap_on_a_mesh_that_misses_the_band_edges_eV": 4.18}}, {"height_ang": -1.74, "segregation_energy_eV": {"r2SCAN": 0.723}, "r2SCAN": {"neighbours_ang": "1 N at 1.028, 3 Al at 1.980, 1 Al at 2.118, 3 N at 2.265", "bader_charge_e": 0.34, "gap_on_a_mesh_that_misses_the_band_edges_eV": 4.02}}, {"height_ang": 1.89, "segregation_energy_eV": {"r2SCAN": 0.178, "HSE06": 0.186, "PBEsol": 0.183}, "r2SCAN": {"neighbours_ang": "1 N at 1.035, 2 Al at 1.963, 1 Al at 2.075, 2 N at 2.206", "bader_charge_e": 0.36, "gap_on_a_mesh_that_misses_the_band_edges_eV": 4.26}}, {"height_ang": -3.24, "segregation_energy_eV": {"r2SCAN": 0.505}, "r2SCAN": {"neighbours_ang": "1 N at 1.038, 1 Al at 1.991, 2 Al at 2.010, 1 N at 2.212, 2 N at 2.249", "bader_charge_e": 0.39, "gap_on_a_mesh_that_misses_the_band_edges_eV": 3.97}}, {"height_ang": 3.34, "segregation_energy_eV": {"r2SCAN": 0.055}, "r2SCAN": {"neighbours_ang": "1 N at 1.038, 3 Al at 2.001, 3 N at 2.229", "bader_charge_e": 0.4, "gap_on_a_mesh_that_misses_the_band_edges_eV": 4.26}}, {"height_ang": -4.2, "segregation_energy_eV": {"r2SCAN": 0.495}, "r2SCAN": {"neighbours_ang": "1 N at 1.038, 3 Al at 1.999, 3 N at 2.234", "bader_charge_e": 0.39, "gap_on_a_mesh_that_misses_the_band_edges_eV": 3.84}}, {"height_ang": 4.26, "segregation_energy_eV": {"r2SCAN": 0.001, "HSE06": 0.0, "PBEsol": 0.007}, "r2SCAN": {"neighbours_ang": "1 N at 1.037, 1 Al at 1.979, 2 Al at 2.022, 1 N at 2.180, 2 N at 2.267", "bader_charge_e": 0.39, "gap_on_a_mesh_that_misses_the_band_edges_eV": 4.25}}, {"height_ang": -5.77, "segregation_energy_eV": {"r2SCAN": 0.518}, "r2SCAN": {"neighbours_ang": "1 N at 1.038, 1 Al at 1.982, 2 Al at 2.014, 1 N at 2.204, 2 N at 2.255", "bader_charge_e": 0.39, "gap_on_a_mesh_that_misses_the_band_edges_eV": 3.82}}, {"height_ang": 10.9, "role": "the reference", "stands_at_eV": 0.0, "r2SCAN": {"neighbours_ang": "1 N at 1.038, 3 Al at 1.999, 3 N at 2.234", "bader_charge_e": 0.39, "gap_on_a_mesh_that_misses_the_band_edges_eV": 4.07}}, {"height_ang": -11.76, "segregation_energy_eV": {"r2SCAN": 0.501}, "r2SCAN": {"neighbours_ang": "1 N at 1.038, 3 Al at 1.999, 3 N at 2.234", "bader_charge_e": 0.39, "gap_on_a_mesh_that_misses_the_band_edges_eV": 3.83}}, {"height_ang": -13.33, "segregation_energy_eV": {"r2SCAN": 0.52}, "r2SCAN": {"neighbours_ang": "1 N at 1.038, 1 Al at 1.982, 2 Al at 2.015, 1 N at 2.204, 2 N at 2.256", "bader_charge_e": 0.39, "gap_on_a_mesh_that_misses_the_band_edges_eV": 3.84}}], "clean_fault_r2SCAN": {"energy_mJ_per_m2": -166, "expansion_along_the_normal_ang": -0.045, "volume_for_each_site_ang3": 10.42}, "perfect_crystal_r2SCAN": {"space_group": "F-43m (216)", "unstrained_cell_to_which_the_indices_refer": {"a_ang": 4.37, "b_ang": 4.37, "c_ang": 4.37, "alpha": 90.0, "beta": 90.0, "gamma": 90.0}, "bulk_modulus_at_fixed_shape_and_sites_GPa": 210, "unstrained_gap_eV": 3.94}, "structures_r2SCAN": {"about": "The atoms are those nearest the guest, in Å from it, with z along the fault's normal.", "cell_ang": [[9.271, -5.352, 0.0], [0.0, 10.705, 0.0], [0.0, 0.0, 27.71]], "at_a_height_of_1.89_ang": ["H 0.000 0.000 0.000", "N -0.868 -0.501 0.255", "Al -1.005 1.363 0.993", "Al 0.678 -1.552 0.993", "Al -0.985 -0.569 -1.735", "N 0.574 2.108 0.302", "N 2.113 -0.557 0.302", "Al 2.146 1.239 0.930", "N -0.963 1.233 -2.209", "N 0.586 -1.450 -2.209", "Al 0.586 2.131 -1.602", "Al 2.139 -0.558 -1.602", "Al -2.516 -1.452 0.931", "N -0.955 1.244 2.837", "N 0.600 -1.449 2.837", "N 2.129 1.229 -2.197", "N 0.597 -3.258 0.300", "N -2.523 2.146 0.300"], "at_the_reference": ["H 0.000 0.000 0.000", "N 0.001 0.000 -1.038", "Al -1.670 -0.965 -0.525", "Al 0.001 1.929 -0.525", "Al 1.671 -0.965 -0.525", "N -1.541 -0.890 1.350", "N 0.000 1.780 1.350", "N 1.542 -0.890 1.350", "Al -1.557 0.899 2.007", "Al 0.001 -1.799 2.007", "Al 1.558 0.899 2.007", "Al 0.000 0.000 -3.083", "N -3.111 0.002 -1.163", "N 1.558 2.694 -1.163", "N 3.112 0.002 -1.163", "N -1.553 -2.696 -1.163", "N 1.555 -2.696 -1.163", "N -1.557 2.694 -1.163"]}, "run_times": ["r²SCAN relaxation of the perfect crystal, in the DFT code (2 atoms): 7 s on 8 vCPUs (AMD EPYC).", "r²SCAN relaxation of a fault, with single points of it and of the perfect crystal, in the DFT code, 2 runs (22 to 40 atoms): 42 to 130 s each on 16 vCPUs (AMD EPYC).", "a search of a guest's sites and forms on the learned potential PET-MAD (264 atoms): 335 s on 16 vCPUs (AMD EPYC).", "r²SCAN runs of the wide cell without a guest, in the DFT code, 2 runs (264 atoms): 24 to 93 s each on 16 vCPUs (Intel Xeon).", "r²SCAN relaxation and single point of a guest at one site, in the DFT code, 25 runs (265 atoms): 183 to 738 s each on 16 vCPUs (AMD EPYC, Intel Xeon).", "HSE06 single points on r²SCAN's structures, in the DFT code (265 atoms): 2,429 s on 32 vCPUs (Intel Xeon).", "PBEsol search for the perfect crystal's volume, in the DFT code (2 atoms): 5 s on 8 vCPUs (Intel Xeon).", "PBEsol single points on r²SCAN's structures, in the DFT code, 3 runs (265 atoms): 91 to 109 s each on 16 vCPUs (AMD EPYC)."]}